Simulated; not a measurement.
{"material": "Fd-3m La₂Sn₂O₇(100) on Fm-3m MnSe(100)", "family": "junctions of semiconductors and insulators", "design": {"substrate": "MnSe", "film": "La2Sn2O7", "fit": 1}, "method": "One abrupt interface between two stoichiometric slabs in vacuum, at 0 K, with the film strained to the substrate. Indices are on the axes of each space group's standard setting. Each crystal was relaxed beforehand in r²SCAN+rVV10 in VASP. The learned potential PET-MAD ranked its faces and endings, and with D3 chose the arrangement, and but for magnetic metals and some other magnets set the film's thinning and inner displacements and each slab's far face, which DFT holds as they are. r²SCAN+rVV10 in our DFT code (PAW, 480 eV, dipole correction) relaxed up to 6 Å on each side of the interface, and the same atoms of each slab alone, for up to three pairs of endings. The values are those of the pair with the highest work of separation less the cost of its two cuts, which is the potential's less what the bare slabs gain in DFT. Band edges are those of the unstrained bulk crystals in HSE06, plus any spin–orbit shift from r²SCAN in VASP, lined up by the atoms' potentials in each slab's middle, and followed to the interface along any field there.", "check_against_measurements": {"summary": "The valence offsets were compared with published measurements on 103 pairs, whatever face was measured, and the conduction offsets on 40, many of them derived from measured gaps. They were 0.91 and 0.93 eV off (root mean square). Half of the valence offsets were within 0.38 eV, but 19 missed by over 1 eV, and the worst by 3.9 eV. Sorted afterwards, those with a face that is said to be made neutral by a partly filled plane, or with a warning of a field, did no better than predicting no change, and those with a gap of over 6 eV were about 1.2 eV off. The work and the dipole are unchecked. About a fifth of the library was added after this comparison: most of its magnets, ordered alloys and semimetals, every crystal of over 24 atoms, and those with Pr, Nd or a noble gas.", "properties": {"valence offset": {"bar": "missed, with a mean error in a change of 0.92 eV, against a bar of 0.35 and 1.76 for predicting no change", "least_change_taken_as_resolved": "0.95 eV"}, "conduction offset": {"bar": "missed, with a mean error in a change of 0.70 eV, against a bar of 0.35 and 1.42 for predicting no change", "least_change_taken_as_resolved": "0.95 eV"}}}, "known_limit": "Our DFT code often warns that a k-mesh, which is shifted off Γ, lacks the crystal's symmetry. For 107 bulk crystals with that warning, the HSE06 gaps were within 0.1 eV of VASP's. Its effect on the slabs is untested.", "warnings": ["HSE06 can miss a magnet's gap by over 1 eV. It makes those of iron(III)'s and chromium(III)'s oxides too wide, and those of manganese(II)'s compounds too narrow.", "Nothing tests how far the two crystals would react in time, or whether this interface could be grown. Other faces, endings or oxygen contents can give very different values."], "caution": "Some of these results are doubtful; see the notes after them.", "substrate": {"formula": "MnSe", "space_group": "Fm-3m", "lattice_lengths_A": [5.398, 5.398, 5.398], "face": "(100)", "cells_in_the_ending": 1, "outer_planes_before_relaxing": "Mn₂Se₂, Mn₂Se₂ at 2.7 Å", "on_the_relaxed_bare_face": "each element's outermost atom lies at a depth of 0.0 Å for Se and 0.3 Å for Mn", "space_group_note": "The group is that without the spins. The cell was relaxed in a magnetic order of lower symmetry.", "hse06_gap_eV": 2.2, "r2scan_rvv10_gap_without_spin_orbit_coupling_eV": 1.45, "spin_orbit_coupling_included": true, "bare_ionisation_energy_eV": 4.96, "bare_electron_affinity_eV": 2.76}, "film": {"formula": "La2Sn2O7", "space_group": "Fd-3m", "lattice_lengths_A": [10.705, 10.705, 10.705], "face": "(100)", "cells_in_the_ending": 1, "outer_planes_before_relaxing": "O₂, LaSn at 1.3 Å, O at 2.2 Å, O₃ at 2.7 Å (the cut goes through a plane of O₅, and leaves it partly filled, with O₂)", "on_the_relaxed_bare_face": "each element's outermost atom lies at a depth of 0.0 Å for O, 0.9 Å for La and 1.0 Å for Sn", "note": "The lattice lengths are the unstrained crystal's, and the bare levels the strained film's.", "hse06_gap_eV": 4.44, "r2scan_rvv10_gap_without_spin_orbit_coupling_eV": 3.54, "spin_orbit_coupling_included": true, "bare_ionisation_energy_eV": 8.76, "bare_electron_affinity_eV": 4.32}, "fit": "1 cell of La₂Sn₂O₇(100) on 2 of MnSe(100), with [01-1] along [01-1], in 58.3 Å² and 149 atoms; the film is strained by +0.9% and +0.8% in the plane and −0.7% along its normal", "values": {"valence_offset_eV": -3.73, "conduction_offset_eV": -1.49, "work_of_separation_J_per_m2": 0.96, "shortest_distance_across_A": 2.0, "interface_dipole_eV": 0.07, "alignment": "staggered (type II), with the lower conduction edge in La₂Sn₂O₇ and the higher valence edge in MnSe"}, "standard_errors": {}, "definitions": {"valence_offset_eV": "The film's valence edge less the substrate's.", "conduction_offset_eV": "The film's conduction edge less the substrate's.", "work_of_separation_J_per_m2": "The energy to part the interface into two relaxed slabs, with the film still strained.", "shortest_distance_across_A": "The shortest distance between an atom of the substrate and one of the film.", "interface_dipole_eV": "How far joining raises the film's levels against the substrate's, from where a common vacuum level puts them."}, "search": ["the learned potential PET-MAD, with D3's dispersion, relaxed 30 placings of 3 pairs of endings, and has a work of separation of 1.11 J/m² for this one", "MnSe ends, before relaxing and in one cell of its face, in Mn₂Se₂, Mn₂Se₂ at 2.7 Å", "La₂Sn₂O₇ ends, before relaxing and in one cell of its face, in O₂, LaSn at 1.3 Å, O at 2.2 Å, O₃ at 2.7 Å (the cut goes through a plane of O₅, and leaves it partly filled, with O₂)", "the potential has no spin, and was given Mg in place of Mn"], "other_endings": ["in the same DFT with La₂Sn₂O₇ ending in O, LaSn at 1.3 Å, O at 2.2 Å, O₄ at 2.7 Å (the cut goes through a plane of O₅, and leaves it partly filled, with O), which ranks 0.16 J/m² behind: valence offset −2.08 eV, conduction offset +0.16 eV, dipole −0.11 eV and work of separation 0.70 J/m², with a bare ionisation energy of 6.93 eV for La₂Sn₂O₇ and O–Mn nearest across (its joined cell's furthest atom, of O, moved 1.23 Å; less sure, for a rearranged joined cell)"], "bonding": "shortest distance across 2.00 Å (O–Mn, the film's atom first); contacts within 1.17 times their covalent radii and 0.7 Å of both atoms' shortest: O–Mn 3.4 per nm² at 2.00 Å, La–Se 3.4 per nm² at 3.17–3.75 Å", "magnetism": ["bulk MnSe is antiferromagnetic, with 4.4 µB on Mn, which came lowest from 3 collinear starts in VASP's r²SCAN before it was relaxed, by 59 meV for each magnetic atom; longer and non-collinear orders weren't tried, and the real crystal's may differ", "in our DFT code's spheres, which differ from VASP's, its magnetic atoms nearest the interface have 3.9 to 4.3 µB on Mn, against 4.3 µB on Mn at the bare face; inside the slab they have 4.3 to 4.4 µB on Mn", "MnSe's cells are counted as magnetic ones, and its slab's moments needn't cancel", "MnSe's spin–orbit shifts are for one arbitrary direction of its spins", "with spins started as in the bulk, the joined cell has 0.0 µB, and its parts 0.0"], "moments_of_the_structures_atoms_bohr_magnetons": [4.36, 0.02, -4.36, -0.02, 4.38, -0.01, -4.38, 0.01, 4.36, 0.0, -4.36, -0.0, 4.35, -0.0, -4.35, 0.0, 4.35, -0.0, -4.35, 0.0, 4.35, -0.0, -4.35, 0.0, 4.33, -0.0, -4.33, 0.0, 4.35, 0.01, -4.36, -0.01, 4.29, -0.02, -3.87, 0.02, 4.36, 0.02, -4.36, -0.02, 4.38, -0.01, -4.38, 0.01, 4.36, 0.0, -4.36, -0.0, 4.35, -0.0, -4.35, 0.0, 4.35, -0.0, -4.35, 0.0, 4.35, 0.0, -4.35, -0.0, 4.36, -0.0, -4.36, 0.0, 4.36, -0.01, -4.36, 0.01, 3.87, -0.01, -4.28, 0.02, -0.0, -0.0, -0.0, -0.0, 0.0, 0.0, -0.0, -0.0, -0.0, -0.0, -0.0, -0.0, -0.0, -0.0, 0.0, -0.0, -0.0, -0.0, -0.0, -0.0, -0.0, -0.0, -0.0, -0.0, -0.0, 0.0, -0.0, -0.0, -0.0, -0.0, -0.0, -0.0, -0.0, -0.0, -0.0, -0.0, 0.0, -0.0, -0.0, -0.0, 0.0, -0.0, -0.0, -0.0, -0.0, -0.0, -0.0, 0.0, 0.0, -0.0, -0.0, 0.0, -0.0, -0.0, -0.0, -0.0, -0.0, -0.0, -0.0, -0.0, 0.0, 0.0, -0.0, -0.0, -0.0, 0.0, -0.0, 0.0, 0.0, -0.0, 0.0, -0.0, 0.0, -0.0, 0.0, -0.03, 0.03], "structure": {"cell_A": [[0.0, 7.63, 0.0], [-7.639, 0.0, 0.0], [0.0, 0.0, 57.6]], "symbols": "Mn Se Mn Se Mn Se Mn Se Mn Se Mn Se Mn Se Mn Se Mn Se Mn Se Mn Se Mn Se Mn Se Mn Se Mn Se Mn Se Mn Se Mn Se Mn Se Mn Se Mn Se Mn Se Mn Se Mn Se Mn Se Mn Se Mn Se Mn Se Mn Se Mn Se Mn Se Mn Se Mn Se Mn Se Mn Se Mn Se O O La Sn O O O O O La La Sn Sn O O O O O O O La La Sn Sn O O O O O O O La La Sn Sn O O O O O O O La La Sn Sn O O O O O O O La La Sn Sn O O O O O O O La La Sn Sn O O O O O La Sn O O", "substrate_atoms": 72, "positions_from_the_learned_potential_A": [[-3.82, 7.61, 6.73], [-1.91, 1.88, 6.51], [-3.82, 3.79, 6.73], [-1.91, 5.69, 6.51], [-1.91, 1.88, 9.26], [-3.82, 3.79, 9.37], [-1.91, 5.7, 9.26], [-3.82, 7.6, 9.37], [-3.82, 3.79, 12.07], [-1.91, 5.7, 12.07], [-3.82, 7.6, 12.07], [-1.91, 1.88, 12.07], [-1.91, 5.7, 14.77], [-3.82, 7.61, 14.77], [-1.91, 1.88, 14.77], [-3.82, 3.79, 14.77], [-3.82, 7.61, 17.47], [-1.91, 1.89, 17.47], [-3.82, 3.8, 17.47], [-1.91, 5.7, 17.47], [-1.91, 1.89, 20.17], [-3.82, 3.8, 20.17], [-1.91, 5.71, 20.17], [-3.82, 7.62, 20.17], [-3.82, 3.81, 22.87], [-1.91, 5.71, 22.87], [-3.82, 7.62, 22.87], [-1.91, 1.9, 22.87], [-1.92, 5.72, 25.65], [-3.82, 0.03, 25.53], [-1.87, 1.9, 25.73], [-3.83, 3.77, 25.53], [-3.8, 0.02, 28.18], [-1.91, 1.9, 28.45], [-0.04, 3.95, 28.43], [-2.02, 5.72, 28.28], [-0.0, 7.61, 6.73], [-5.73, 1.88, 6.51], [-0.0, 3.79, 6.73], [-5.73, 5.69, 6.51], [-5.73, 1.88, 9.26], [-0.0, 3.79, 9.37], [-5.73, 5.7, 9.26], [-0.0, 7.6, 9.37], [-7.64, 3.79, 12.07], [-5.73, 5.7, 12.07], [-7.64, 7.6, 12.07], [-5.73, 1.88, 12.07], [-5.73, 5.7, 14.77], [-7.64, 7.61, 14.77], [-5.73, 1.88, 14.77], [-7.64, 3.79, 14.77], [-7.64, 7.61, 17.47], [-5.73, 1.89, 17.47], [-7.64, 3.8, 17.47], [-5.73, 5.7, 17.47], [-5.73, 1.89, 20.17], [-7.64, 3.8, 20.17], [-5.73, 5.71, 20.17], [-7.64, 7.62, 20.17], [-7.64, 3.81, 22.87], [-5.73, 5.71, 22.87], [-7.64, 7.62, 22.87], [-5.73, 1.9, 22.87], [-5.72, 5.72, 25.69], [-7.63, 7.62, 25.61], [-5.76, 1.9, 25.69], [-7.63, 3.81, 25.61], [-0.04, 7.49, 28.43], [-5.68, 1.9, 28.49], [-3.8, 3.79, 28.18], [-5.62, 5.72, 28.35], [-7.62, 4.01, 51.09], [-3.39, 4.03, 51.08], [-5.5, 3.59, 50.23], [-1.68, 4.05, 50.1], [-1.68, 5.73, 48.92], [-5.5, 5.32, 48.75], [-3.12, 3.29, 48.62], [-0.23, 3.29, 48.62], [-5.5, 1.88, 48.17], [-7.4, 5.57, 47.55], [-3.6, 5.57, 47.55], [-3.66, 1.99, 47.24], [-7.34, 1.99, 47.24], [-1.68, 1.79, 46.51], [-1.68, 5.69, 46.05], [-7.07, 3.52, 45.97], [-3.93, 0.29, 46.18], [-7.06, 0.29, 46.18], [-3.93, 3.52, 45.97], [-5.5, 5.73, 45.55], [-1.68, 7.59, 44.77], [-1.68, 3.85, 44.71], [-5.5, 3.87, 44.68], [-5.5, 7.61, 44.75], [-5.5, 1.91, 43.88], [-1.68, 1.91, 43.4], [-3.93, 4.16, 43.4], [-7.07, 7.29, 43.4], [-3.93, 7.29, 43.4], [-7.07, 4.16, 43.4], [-1.68, 5.72, 42.93], [-3.59, 1.91, 42.07], [-7.41, 1.91, 42.07], [-7.41, 5.72, 42.07], [-3.59, 5.72, 42.07], [-5.5, 5.72, 41.22], [-5.5, 1.91, 40.74], [-3.25, 7.29, 40.74], [-0.11, 4.16, 40.74], [-3.25, 4.16, 40.74], [-0.11, 7.29, 40.74], [-1.68, 1.91, 40.27], [-5.5, 3.81, 39.41], [-5.5, 7.63, 39.41], [-1.68, 7.63, 39.41], [-1.68, 3.81, 39.41], [-1.68, 5.72, 38.56], [-5.5, 5.72, 38.08], [-0.11, 0.34, 38.08], [-3.25, 3.47, 38.08], [-0.11, 3.47, 38.08], [-3.25, 0.34, 38.08], [-5.5, 1.91, 37.61], [-7.46, 5.72, 36.81], [-3.55, 5.72, 36.75], [-3.56, 1.91, 36.75], [-7.45, 1.91, 36.82], [-1.68, 1.91, 35.95], [-1.65, 5.72, 35.45], [-7.11, 3.47, 35.49], [-3.87, 0.35, 35.3], [-7.12, 0.34, 35.49], [-3.87, 3.46, 35.3], [-5.38, 5.72, 34.95], [-1.55, 0.03, 33.98], [-1.56, 3.79, 33.98], [-5.57, 3.75, 34.25], [-5.57, 0.06, 34.25], [-5.45, 1.91, 33.33], [-1.25, 1.91, 32.78], [-6.84, 7.19, 32.81], [-6.84, 4.25, 32.81], [-1.65, 5.72, 32.6], [-7.11, 1.91, 31.32], [-7.62, 5.72, 31.47], [-0.03, 4.06, 30.38], [-0.03, 7.38, 30.38]], "relaxed_positions_A": [[-3.82, 7.61, 6.73], [-1.91, 1.88, 6.51], [-3.82, 3.79, 6.73], [-1.91, 5.69, 6.51], [-1.91, 1.88, 9.26], [-3.82, 3.79, 9.37], [-1.91, 5.7, 9.26], [-3.82, 7.6, 9.37], [-3.82, 3.79, 12.07], [-1.91, 5.7, 12.07], [-3.82, 7.6, 12.07], [-1.91, 1.88, 12.07], [-1.91, 5.7, 14.77], [-3.82, 7.61, 14.77], [-1.91, 1.88, 14.77], [-3.82, 3.79, 14.77], [-3.82, 7.61, 17.47], [-1.91, 1.89, 17.47], [-3.82, 3.8, 17.47], [-1.91, 5.7, 17.47], [-1.91, 1.89, 20.17], [-3.82, 3.8, 20.17], [-1.91, 5.71, 20.17], [-3.82, 7.62, 20.17], [-3.82, 3.81, 22.87], [-1.91, 5.71, 22.87], [-3.82, 7.62, 22.87], [-1.91, 1.9, 22.87], [-1.91, 5.69, 25.65], [-3.83, 0.01, 25.53], [-1.88, 1.88, 25.73], [-3.82, 3.76, 25.53], [-3.8, 0.06, 28.12], [-1.91, 1.91, 28.44], [-0.05, 3.97, 28.35], [-2.05, 5.72, 28.29], [-0.0, 7.61, 6.73], [-5.73, 1.88, 6.51], [-0.0, 3.79, 6.73], [-5.73, 5.69, 6.51], [-5.73, 1.88, 9.26], [-0.0, 3.79, 9.37], [-5.73, 5.7, 9.26], [-0.0, 7.6, 9.37], [-7.64, 3.79, 12.07], [-5.73, 5.7, 12.07], [-7.64, 7.6, 12.07], [-5.73, 1.88, 12.07], [-5.73, 5.7, 14.77], [-7.64, 7.61, 14.77], [-5.73, 1.88, 14.77], [-7.64, 3.79, 14.77], [-7.64, 7.61, 17.47], [-5.73, 1.89, 17.47], [-7.64, 3.8, 17.47], [-5.73, 5.7, 17.47], [-5.73, 1.89, 20.17], [-7.64, 3.8, 20.17], [-5.73, 5.71, 20.17], [-7.64, 7.62, 20.17], [-7.64, 3.81, 22.87], [-5.73, 5.71, 22.87], [-7.64, 7.62, 22.87], [-5.73, 1.9, 22.87], [-5.72, 5.69, 25.69], [-7.63, 7.61, 25.63], [-5.76, 1.88, 25.67], [-7.63, 3.79, 25.63], [-0.05, 7.51, 28.35], [-5.66, 1.91, 28.45], [-3.81, 3.8, 28.12], [-5.61, 5.73, 28.36], [-7.62, 4.01, 51.08], [-3.39, 4.02, 51.08], [-5.5, 3.59, 50.22], [-1.68, 4.05, 50.09], [-1.68, 5.73, 48.91], [-5.5, 5.32, 48.74], [-3.12, 3.29, 48.61], [-0.23, 3.29, 48.61], [-5.5, 1.88, 48.16], [-7.4, 5.57, 47.54], [-3.6, 5.57, 47.55], [-3.66, 1.99, 47.23], [-7.34, 1.99, 47.23], [-1.68, 1.79, 46.5], [-1.68, 5.69, 46.04], [-7.07, 3.52, 45.96], [-3.93, 0.29, 46.17], [-7.06, 0.29, 46.17], [-3.93, 3.52, 45.96], [-5.5, 5.73, 45.54], [-1.68, 7.59, 44.76], [-1.68, 3.85, 44.7], [-5.5, 3.87, 44.67], [-5.5, 7.61, 44.74], [-5.5, 1.91, 43.87], [-1.68, 1.91, 43.39], [-3.93, 4.15, 43.39], [-7.07, 7.29, 43.39], [-3.93, 7.29, 43.39], [-7.07, 4.15, 43.39], [-1.68, 5.72, 42.92], [-3.59, 1.91, 42.06], [-7.41, 1.91, 42.06], [-7.41, 5.72, 42.06], [-3.59, 5.72, 42.06], [-5.5, 5.72, 41.21], [-5.5, 1.91, 40.73], [-3.25, 7.29, 40.73], [-0.11, 4.15, 40.73], [-3.25, 4.15, 40.73], [-0.11, 7.29, 40.73], [-1.68, 1.91, 40.26], [-5.5, 3.81, 39.4], [-5.5, 7.63, 39.4], [-1.68, 7.63, 39.4], [-1.68, 3.81, 39.4], [-1.68, 5.72, 38.55], [-5.5, 5.72, 38.07], [-0.11, 0.34, 38.07], [-3.25, 3.47, 38.07], [-0.11, 3.47, 38.07], [-3.25, 0.34, 38.07], [-5.5, 1.91, 37.6], [-7.45, 5.72, 36.78], [-3.55, 5.72, 36.71], [-3.56, 1.91, 36.73], [-7.45, 1.91, 36.79], [-1.68, 1.91, 35.94], [-1.65, 5.72, 35.43], [-7.11, 3.48, 35.48], [-3.88, 0.34, 35.31], [-7.11, 0.34, 35.48], [-3.88, 3.47, 35.31], [-5.39, 5.72, 34.96], [-1.55, 0.02, 33.95], [-1.55, 3.79, 33.95], [-5.58, 3.76, 34.23], [-5.58, 0.06, 34.23], [-5.46, 1.91, 33.34], [-1.24, 1.91, 32.76], [-6.84, 7.2, 32.78], [-6.84, 4.24, 32.78], [-1.63, 5.72, 32.59], [-7.09, 1.91, 31.28], [-7.6, 5.72, 31.43], [-0.04, 4.05, 30.35], [-0.04, 7.39, 30.35]], "largest_force_eV_per_A": 0.064}, "notes_on_the_results": {"warnings": ["Alone, the slab of La₂Sn₂O₇ has states deep in its gap, as a face that isn't fully reconstructed does. Its bare levels, the dipole and the work may therefore be far from a real surface's, and so may the line-up where the crystals hardly bond."]}, "run_times": ["structure search with the learned potential PET-MAD and D3 (149 atoms): 369 s on 16 vCPUs (AMD EPYC).", "r²SCAN+rVV10 potentials and edges of a bulk crystal in our DFT code, 2 runs (4 to 22 atoms): 7 to 10 s each on 16 vCPUs (AMD EPYC).", "HSE06 band edges of a bulk crystal in our DFT code (4 atoms): 18 s on 16 vCPUs (AMD EPYC).", "HSE06 band edges of a bulk crystal in our DFT code (22 atoms): 20 s on 60 vCPUs (AMD EPYC).", "r²SCAN+rVV10 relaxation of a slab in our DFT code, 5 runs (72 to 149 atoms): 33 to 1,285 s each on 16 vCPUs (AMD EPYC, Intel Xeon).", "r²SCAN+rVV10 single point of a slab in our DFT code, 2 runs (149 atoms): 326 to 370 s each on 60 vCPUs (AMD EPYC, Intel Xeon).", "r²SCAN+rVV10 single point of a slab in our DFT code, 3 runs (72 to 77 atoms): 55 to 175 s each on 16 vCPUs (AMD EPYC)."]}